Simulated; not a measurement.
{"series": "Adsorption of compounds of Al on Ge(100)-(2×1), with one SH and one H on each dimer, and every SH on the same side of the row", "what_changes": "the ligands", "about": "These values are gathered from the members' own records, and the series may have further members that aren't given here. A pair of members is compared in the methods that have both. The methods disagree on it if two put it in opposite orders, each by more than any stated margin, and it's otherwise too close to tell if one is within that margin. Signs are counted likewise. A percentage is null where the mean size is within the margin. Agreement between methods doesn't show that they're right.", "quantities": [{"quantity": "adsorption energy, in eV", "methods_and_checks": ["Plane-wave PAW DFT, with one adsorbate in a periodic slab's cell. A learned potential proposed the poses, r²SCAN+rVV10 relaxed the best, and the other functionals took its lowest structure, which they relaxed again on metals and left as it was elsewhere, so another form may be lower in them. Each value is for the lowest structure found in which the adsorbate stays whole, counted from the clean slab and the free adsorbate, and is negative for binding. A member that reacted in every start, or in effect in its lowest structure, is missing. Reactions weren't searched for and no barrier was calculated, so a member with no remark on a lower product may be only metastable too. Members can also differ in their cell, as each one's coverage shows, and unlike surfaces in their slab's thickness and in how fully they're ended."], "members": [{"member": "AlCl3", "note": "0.8 per nm²; Al bonded to the surface's S at 2.37 Å, hydrogen-bonded; counted from the monomer, though its vapour can be largely dimers; its class is unchecked against measurements", "r²SCAN+rVV10": -1.34, "rev-vdW-DF2": -1.25, "RPBE-D3": -1.26, "HSE06-D3": -1.49, "ωB97M-V": -1.29}, {"member": "AlMe2Cl", "note": "0.8 per nm²; Al bonded to the surface's S at 2.46 Å, hydrogen-bonded; counted from the monomer, though its vapour can be largely dimers; its class is unchecked against measurements", "r²SCAN+rVV10": -1.02, "rev-vdW-DF2": -0.93, "RPBE-D3": -0.93, "HSE06-D3": -1.13, "ωB97M-V": -0.98}, {"member": "AlMe3", "note": "0.8 per nm²; Al bonded to the surface's S at 2.53 Å; counted from the monomer, though its vapour can be largely dimers; the search also met a lower product of a reaction, at -0.97 eV in r²SCAN+rVV10; its class is unchecked against measurements", "r²SCAN+rVV10": -0.79, "rev-vdW-DF2": -0.69, "RPBE-D3": -0.72, "HSE06-D3": -0.87, "ωB97M-V": -0.78}], "agreement": {"margin": 0.05, "all methods": {"on_each_member's_sign": {"agree": 3, "disagree": 0}, "on_each_pair's_order": {"agree": 3, "disagree": 0}}, "rev-vdW-DF2 against r²SCAN+rVV10": {"on_each_member's_sign": {"agree": 3, "disagree": 0}, "on_each_pair's_order": {"agree": 3, "disagree": 0}, "mean_difference": 0.0933, "mean_absolute_difference_as_percent_of_the_mean_size": 8.9, "mean_absolute_difference_in_changes_between_members_as_percent_of_their_mean_size": 1.8}, "RPBE-D3 against r²SCAN+rVV10": {"on_each_member's_sign": {"agree": 3, "disagree": 0}, "on_each_pair's_order": {"agree": 3, "disagree": 0}, "mean_difference": 0.08, "mean_absolute_difference_as_percent_of_the_mean_size": 7.6, "mean_absolute_difference_in_changes_between_members_as_percent_of_their_mean_size": 3.6}, "HSE06-D3 against r²SCAN+rVV10": {"on_each_member's_sign": {"agree": 3, "disagree": 0}, "on_each_pair's_order": {"agree": 3, "disagree": 0}, "mean_difference": -0.113, "mean_absolute_difference_as_percent_of_the_mean_size": 10.8, "mean_absolute_difference_in_changes_between_members_as_percent_of_their_mean_size": 12.7}, "ωB97M-V against r²SCAN+rVV10": {"on_each_member's_sign": {"agree": 3, "disagree": 0}, "on_each_pair's_order": {"agree": 3, "disagree": 0}, "mean_difference": 0.0333, "mean_absolute_difference_as_percent_of_the_mean_size": 3.2, "mean_absolute_difference_in_changes_between_members_as_percent_of_their_mean_size": 7.3}}}]}